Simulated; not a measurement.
{"formula": "Sr5Al2Sn7", "space_group": "C2/m", "property": "plasma frequency and Fermi velocity", "method": {"name": "r²SCAN", "program": "The DFT code and BoltzTraP2 26.3.1", "known_error": "In our tests on 28 metals, its plasma frequencies missed the measured ones by 13% in the median and were mostly too high, most of all in the magnets Fe and FeSn, at 1.7 and 2.6 times the measured."}, "notes": ["BoltzTraP2 interpolated the bands from 1526 irreducible k-points. The sums over the Fermi surface are at 300 K, without spin–orbit coupling. The plasma frequency is Drude's, unscreened. All electrons are taken to have one mean free path λ, which isn't calculated. Correlations that make electrons heavier are left out."], "caution": "The crystal's structure or ground state is in some doubt; see the notes after the results.", "values": {"plasma_frequency_eV": 1.42, "rms_fermi_velocity_1e5_m_per_s": 2.73, "resistivity_times_mean_free_path_1e-16_ohm_m2": 71.6, "lowest_plasma_frequency_eV": 1.23, "highest_plasma_frequency_eV": 1.67, "resistivity_times_mean_free_path_along_best_axis_1e-16_ohm_m2": 55.2, "resistivity_times_mean_free_path_along_worst_axis_1e-16_ohm_m2": 86.4}, "structure": {"cell": {"a": 8.957, "b": 10.317, "c": 19.538, "beta": 103.91}, "sites": [["Sr", "4g", 0, 0.1963, 0], ["Sr", "4h", 0, 0.2589, 0.5], ["Sr", "4i", 0.2752, 0, 0.8531], ["Sr", "8j", 0.1489, 0.2228, 0.2906], ["Al", "4i", 0.2649, 0, 0.571], ["Al", "4i", 0.4225, 0, 0.2301], ["Sn", "4i", 0.1138, 0, 0.6712], ["Sn", "4i", 0.1161, 0, 0.1488], ["Sn", "4i", 0.1868, 0, 0.4318], ["Sn", "4i", 0.3366, 0, 0.0309], ["Sn", "4i", 0.4429, 0, 0.3668], ["Sn", "8j", 0.14, 0.2957, 0.8601]], "relaxed_in": "r²SCAN", "starting_structure": "a guess, made by putting other elements into a known structure and scaling its cell"}, "ground_state": {"method": "r²SCAN", "program": "dft", "energy_above_hull_meV_per_atom": 37, "magnetic_order": "none"}, "notes_on_the_results": {"notes": ["The plasma frequency is 1.67 eV at 19° from the normal to the bc plane, 1.31 at 19° from c and 1.23 along b, with a root mean square of 1.42. On their own k-mesh, these sums have 0.32 states per eV and atom at the Fermi level.", "The resistivity times λ is 55.2 × 10⁻¹⁶ Ω m² at 17° from the normal to the bc plane, 81.7 at 17° from c and 86.4 along b, with a harmonic mean of 71.6.", "The remaining notes are on the crystal's structure and ground state.", "The crystal's relaxation moved far from the starting structure."]}, "run_times": {"this_property": ["r²SCAN single point with band energies, 10 runs (28 atoms, 60 k-points): from 56 s (bands at 32 k-points) to 9.3 min (bands at 320 k-points) on 16 vCPUs (Intel Xeon), summing to 53 min.", "BoltzTraP2, band interpolation and Boltzmann transport, 5 runs (28 atoms): from 2 s (6 bands, 32 irreducible k-points) to 9 s (7 bands, 1,526 irreducible k-points) on 4 vCPUs (AMD EPYC), summing to 18 s.", "Together these used 14 vCPU-hours."]}}